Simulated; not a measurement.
{"formula": "FrTaCl6", "space_group": "C2/c", "property": "Bader charges", "method": {"name": "r²SCAN+rVV10, with Bader's analysis of the density", "program": "our DFT code", "known_error": "In our tests on over 100 crystals, our DFT code's and VASP's mean charges of an element differed by 0.01 e in the median, and by about 0.3 e at most, in perchlorates, where our DFT code's match a calculation with all the electrons."}, "notes": ["A Bader charge is not an oxidation state: in a salt it's usually smaller, and in an alloy it also counts how the atoms share the space.", "Our own script averages the atoms' charges, and gives any maximum of the density on a bond between two like atoms of a non-metal or metalloid to those atoms.", "The values leave out spin–orbit coupling.", "The remaining notes are on the crystal's structure and ground state.", "Nearly all the compounds of Fr from which the hull is built are copies of like elements' compounds, so a missing competing phase is likelier than usual.", "The gap of a halide in r²SCAN+rVV10 is typically 25 to 35% too narrow, by our tests."], "values": {"mean_charges_e": {"Fr": 0.91, "Ta": 2.62, "Cl": -0.59}, "mean_basin_volumes_Å3": {"Fr": 39.7, "Ta": 10.7, "Cl": 30.2}}, "structure": {"cell": {"a": 12.214, "b": 6.292, "c": 12.313, "beta": 101.53}, "sites": [["Fr", "4e", 0, 0.1122, 0.25], ["Ta", "4c", 0.25, 0.25, 0], ["Cl", "8f", 0.0806, 0.3887, 0.8983], ["Cl", "8f", 0.1541, 0.0563, 0.5396], ["Cl", "8f", 0.2155, 0.4163, 0.1617]], "relaxed_in": "r²SCAN+rVV10", "starting_structure": "a guess, made by putting other elements into another crystal's structure, with its cell estimated from like compounds, by learned potentials and a fit to DFT's volumes"}, "ground_state": {"method": "r²SCAN+rVV10", "program": "our DFT code", "energy_above_hull_meV_per_atom": 0, "magnetic_order": "none"}, "run_times": {"this_property": ["Our DFT code, r²SCAN+rVV10 single point with Bader charges (16 atoms, 80 k-points): 23 s on 16 vCPUs (Intel Xeon)."]}}